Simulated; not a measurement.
{"series": "Reactions of MoF5 in the gas: exchange at Mo–F", "what_changes": "the other molecule", "about": "These values are gathered from the members' own records, and the series may have further members that aren't given here. A pair of members is compared in the methods that have both. The methods disagree on it if two put it in opposite orders, each by more than any stated margin, and it's otherwise too close to tell if one is within that margin. Signs are counted likewise. A percentage is null where the mean size is within the margin. Agreement between methods doesn't show that they're right.", "quantities": [{"quantity": "the reaction's enthalpy at 298 K, in kJ/mol", "methods_and_checks": ["Single points in def2-TZVPD in PySCF, on ωB97X-D3(BJ) structures (or in a few cases ωB97X-V's) that the learned potential OrbMol-v2 proposed, with harmonic thermal terms. Each is one reaction of free molecules in the gas, which was listed by rule, and the pair may react faster in another way. Against measurements on small molecules, ωB97M-V missed three of our five marks. Its reaction enthalpies are off by 7 kJ/mol on average (8%) in 27 cases with no transition metal, which passed, and by 20 (24%) in 14 with one, which missed. Its 16 rates of abstraction are off threefold on average, which passed. Its 12 other rates are off twentyfold, and their changes between like cases by 106%, which missed. The worst are its only two of transition metals: Ti(NMe2)4 with NH3 is ten million times too slow, for no known reason, and Fe(CO)4 with H2, which changes spin, 20,000 times too fast. Its 20 activation energies are off by 7 kJ/mol (42%), which missed. In that order CCSD(T), which lacks that Ti case, is off by 6%, 16%, elevenfold, eightfold and 21%. Four more cases have no calculated rate. Nearly all the rates are of silanes and germanes, and none is of Mo, W, Ru, Rh or Ir, nor of an exchange between centres, a silylation, an addition to an oxo or a transfer of O."], "members": [{"member": "MoF5 + (CH3)2NNH2 → Mo(CH3N(CH3)NH)F4 + HF", "note": "Its own record has doubts.", "ωB97M-V": -62.6, "PW6B95-D3(BJ)": -68.0, "PBE0-D3(BJ)": -65.5, "r²SCAN-D4": -56.4}, {"member": "MoF5 + (CH3)3CNH2 → Mo((CH3)3CNH)F4 + HF", "note": "Its own record has doubts.", "ωB97M-V": -42.5, "PW6B95-D3(BJ)": -49.0, "PBE0-D3(BJ)": -49.7, "r²SCAN-D4": -37.4}, {"member": "MoF5 + Al(C2H5)3 → Mo(C2H5)F4 + Al(C2H5)2F", "note": "Its own record has doubts.", "ωB97M-V": -137.1, "PW6B95-D3(BJ)": -140.4, "PBE0-D3(BJ)": -134.3, "r²SCAN-D4": -129.8}, {"member": "MoF5 + Al(CH3)2Cl → MoClF4 + Al(CH3)2F", "note": "Its own record has doubts.", "ωB97M-V": -23.2, "PW6B95-D3(BJ)": -30.0, "PBE0-D3(BJ)": -25.6, "r²SCAN-D4": -25.7}, {"member": "MoF5 + Al(CH3)3 → Mo(CH3)F4 + Al(CH3)2F", "ωB97M-V": -121.9, "PW6B95-D3(BJ)": -123.7, "PBE0-D3(BJ)": -118.5, "r²SCAN-D4": -112.8}, {"member": "MoF5 + Al(N(CH3)2)3 → Mo(N(CH3)2)F4 + Al(N(CH3)2)2F", "note": "Its own record has doubts.", "ωB97M-V": -152.3, "PW6B95-D3(BJ)": -159.8, "PBE0-D3(BJ)": -156.8, "r²SCAN-D4": -153.3}, {"member": "MoF5 + AlCl3 → MoClF4 + AlCl2F", "note": "Its own record has doubts.", "ωB97M-V": -23.9, "PW6B95-D3(BJ)": -30.1, "PBE0-D3(BJ)": -26.3, "r²SCAN-D4": -27.0}, {"member": "MoF5 + AlH(CH3)2 → MoHF4 + Al(CH3)2F", "note": "Its own record has doubts.", "ωB97M-V": -110.5, "PW6B95-D3(BJ)": -107.4, "PBE0-D3(BJ)": -103.0, "r²SCAN-D4": -95.2}, {"member": "MoF5 + AlH3 → MoHF4 + AlH2F", "note": "Its own record has doubts.", "ωB97M-V": -102.3, "PW6B95-D3(BJ)": -99.1, "PBE0-D3(BJ)": -94.6, "r²SCAN-D4": -86.7}, {"member": "MoF5 + AlI3 → MoF4I + AlFI2", "note": "Its own record has doubts.", "ωB97M-V": -37.1, "PW6B95-D3(BJ)": -44.7, "PBE0-D3(BJ)": -37.4, "r²SCAN-D4": -42.8}, {"member": "MoF5 + BCl3 → MoClF4 + BCl2F", "note": "Its own record has doubts.", "ωB97M-V": -61.6, "PW6B95-D3(BJ)": -67.7, "PBE0-D3(BJ)": -63.4, "r²SCAN-D4": -63.7}, {"member": "MoF5 + BH3 → MoHF4 + BH2F", "note": "Its own record has doubts.", "ωB97M-V": -64.2, "PW6B95-D3(BJ)": -64.5, "PBE0-D3(BJ)": -60.9, "r²SCAN-D4": -47.8}, {"member": "MoF5 + CH3CH(CH3)OH → Mo(CH3CH(CH3)O)F4 + HF", "note": "Its own record has doubts.", "ωB97M-V": -34.5, "PW6B95-D3(BJ)": -39.5, "PBE0-D3(BJ)": -38.1, "r²SCAN-D4": -34.2}, {"member": "MoF5 + CH3OH → Mo(CH3O)F4 + HF", "note": "Its own record has doubts.", "ωB97M-V": -27.3, "PW6B95-D3(BJ)": -31.5, "PBE0-D3(BJ)": -30.8, "r²SCAN-D4": -27.5}, {"member": "MoF5 + H2O2 → Mo(OOH)F4 + HF", "ωB97M-V": -13.0, "PW6B95-D3(BJ)": -16.2, "PBE0-D3(BJ)": -13.8, "r²SCAN-D4": -18.7}, {"member": "MoF5 + HCOOH → Mo(HCOO)F4 + HF", "note": "Its own record has doubts.", "ωB97M-V": -20.8, "PW6B95-D3(BJ)": -20.3, "PBE0-D3(BJ)": -17.7, "r²SCAN-D4": -23.2}, {"member": "MoF5 + HCl → MoClF4 + HF", "ωB97M-V": 1.5, "PW6B95-D3(BJ)": -6.1, "PBE0-D3(BJ)": -7.2, "r²SCAN-D4": -0.3}, {"member": "MoF5 + HI → MoF4I + HF", "ωB97M-V": -0.2, "PW6B95-D3(BJ)": -14.4, "PBE0-D3(BJ)": -14.3, "r²SCAN-D4": -4.8}, {"member": "MoF5 + HN(CH3)2 → Mo(N(CH3)2)F4 + HF", "note": "Its own record has doubts.", "ωB97M-V": -49.7, "PW6B95-D3(BJ)": -56.4, "PBE0-D3(BJ)": -56.9, "r²SCAN-D4": -47.2}, {"member": "MoF5 + N2H4 → Mo(NH2NH)F4 + HF", "note": "Its own record has doubts.", "ωB97M-V": -42.5, "PW6B95-D3(BJ)": -46.9, "PBE0-D3(BJ)": -46.6, "r²SCAN-D4": -39.1}, {"member": "MoF5 + Si2Cl6 → Mo(SiCl3)F4 + SiCl3F", "ωB97M-V": -72.6, "PW6B95-D3(BJ)": -68.0, "PBE0-D3(BJ)": -56.9, "r²SCAN-D4": -57.7}, {"member": "MoF5 + Si2H6 → Mo(SiH3)F4 + SiH3F", "note": "Its own record has doubts.", "ωB97M-V": -67.3, "PW6B95-D3(BJ)": -62.4, "PBE0-D3(BJ)": -50.6, "r²SCAN-D4": -43.5}, {"member": "MoF5 + Si2H6 → MoHF4 + SiH3SiH2F", "ωB97M-V": -31.7, "PW6B95-D3(BJ)": -27.4, "PBE0-D3(BJ)": -22.3, "r²SCAN-D4": -12.8}, {"member": "MoF5 + SiCl4 → MoClF4 + SiCl3F", "ωB97M-V": -52.0, "PW6B95-D3(BJ)": -57.4, "PBE0-D3(BJ)": -52.4, "r²SCAN-D4": -56.5}, {"member": "MoF5 + SiH(CH3)3 → MoHF4 + SiF(CH3)3", "ωB97M-V": -70.4, "PW6B95-D3(BJ)": -64.9, "PBE0-D3(BJ)": -60.5, "r²SCAN-D4": -53.1}, {"member": "MoF5 + SiH2Cl2 → Mo(SiHCl2)F4 + HF", "ωB97M-V": 71.3, "PW6B95-D3(BJ)": 66.7, "PBE0-D3(BJ)": 63.3, "r²SCAN-D4": 84.4}, {"member": "MoF5 + SiH2Cl2 → MoClF4 + SiH2ClF", "ωB97M-V": -44.6, "PW6B95-D3(BJ)": -50.5, "PBE0-D3(BJ)": -45.3, "r²SCAN-D4": -47.6}, {"member": "MoF5 + SiH2Cl2 → MoHF4 + SiHCl2F", "ωB97M-V": -59.7, "PW6B95-D3(BJ)": -54.0, "PBE0-D3(BJ)": -49.8, "r²SCAN-D4": -43.4}, {"member": "MoF5 + SiH2I2 → MoF4I + SiH2FI", "ωB97M-V": -58.2, "PW6B95-D3(BJ)": -66.5, "PBE0-D3(BJ)": -57.5, "r²SCAN-D4": -62.6}, {"member": "MoF5 + SiH3N(CH3)2 → Mo(N(CH3)2)F4 + SiH3F", "note": "Its own record has doubts.", "ωB97M-V": -127.5, "PW6B95-D3(BJ)": -135.5, "PBE0-D3(BJ)": -129.5, "r²SCAN-D4": -128.3}, {"member": "MoF5 + SiH4 → Mo(SiH3)F4 + HF", "ωB97M-V": 63.7, "PW6B95-D3(BJ)": 61.5, "PBE0-D3(BJ)": 57.8, "r²SCAN-D4": 80.8}, {"member": "MoF5 + SiHCl3 → Mo(SiCl3)F4 + HF", "ωB97M-V": 75.9, "PW6B95-D3(BJ)": 70.4, "PBE0-D3(BJ)": 67.3, "r²SCAN-D4": 87.8}, {"member": "MoF5 + TiCl4 → MoClF4 + TiCl3F", "ωB97M-V": -27.6, "PW6B95-D3(BJ)": -27.5, "PBE0-D3(BJ)": -27.7, "r²SCAN-D4": -28.1}, {"member": "MoF5 + Zn(C2H5)2 → Mo(C2H5)F4 + Zn(C2H5)F", "ωB97M-V": -50.9, "PW6B95-D3(BJ)": -54.4, "PBE0-D3(BJ)": -50.4, "r²SCAN-D4": -43.8}], "agreement": {"margin": 4.0, "all methods": {"on_each_member's_sign": {"agree": 32, "disagree": 0, "too_close_to_tell": 2}, "on_each_pair's_order": {"agree": 475, "disagree": 27, "too_close_to_tell": 59}}, "PW6B95-D3(BJ) against ωB97M-V": {"on_each_member's_sign": {"agree": 32, "disagree": 0, "too_close_to_tell": 2}, "on_each_pair's_order": {"agree": 509, "disagree": 4, "too_close_to_tell": 48}, "mean_difference": -3.19, "mean_absolute_difference_as_percent_of_the_mean_size": 8.6, "mean_absolute_difference_in_changes_between_members_as_percent_of_their_mean_size": 9.4}, "PBE0-D3(BJ) against ωB97M-V": {"on_each_member's_sign": {"agree": 32, "disagree": 0, "too_close_to_tell": 2}, "on_each_pair's_order": {"agree": 497, "disagree": 10, "too_close_to_tell": 54}, "mean_difference": 0.0412, "mean_absolute_difference_as_percent_of_the_mean_size": 9.0, "mean_absolute_difference_in_changes_between_members_as_percent_of_their_mean_size": 13.6}, "r²SCAN-D4 against ωB97M-V": {"on_each_member's_sign": {"agree": 32, "disagree": 0, "too_close_to_tell": 2}, "on_each_pair's_order": {"agree": 490, "disagree": 21, "too_close_to_tell": 50}, "mean_difference": 5.27, "mean_absolute_difference_as_percent_of_the_mean_size": 13.2, "mean_absolute_difference_in_changes_between_members_as_percent_of_their_mean_size": 17.5}}}, {"quantity": "the enthalpy of the fastest path's highest saddle over the free reactants at 298 K, in kJ/mol", "methods_and_checks": ["Single points in def2-TZVPD in PySCF, on ωB97X-D3(BJ) structures (or in a few cases ωB97X-V's) that the learned potential OrbMol-v2 proposed, with harmonic thermal terms. Each is one reaction of free molecules in the gas, which was listed by rule, and the pair may react faster in another way. Against measurements on small molecules, ωB97M-V missed three of our five marks. Its reaction enthalpies are off by 7 kJ/mol on average (8%) in 27 cases with no transition metal, which passed, and by 20 (24%) in 14 with one, which missed. Its 16 rates of abstraction are off threefold on average, which passed. Its 12 other rates are off twentyfold, and their changes between like cases by 106%, which missed. The worst are its only two of transition metals: Ti(NMe2)4 with NH3 is ten million times too slow, for no known reason, and Fe(CO)4 with H2, which changes spin, 20,000 times too fast. Its 20 activation energies are off by 7 kJ/mol (42%), which missed. In that order CCSD(T), which lacks that Ti case, is off by 6%, 16%, elevenfold, eightfold and 21%. Four more cases have no calculated rate. Nearly all the rates are of silanes and germanes, and none is of Mo, W, Ru, Rh or Ir, nor of an exchange between centres, a silylation, an addition to an oxo or a transfer of O."], "members": [{"member": "MoF5 + (CH3)2NNH2 → Mo(CH3N(CH3)NH)F4 + HF", "note": "Its own record has doubts.", "ωB97M-V": -67.7, "PW6B95-D3(BJ)": -71.4, "PBE0-D3(BJ)": -72.0, "r²SCAN-D4": -81.2}, {"member": "MoF5 + (CH3)3CNH2 → Mo((CH3)3CNH)F4 + HF", "note": "Its own record has doubts.", "ωB97M-V": -16.0, "PW6B95-D3(BJ)": -16.7, "PBE0-D3(BJ)": -21.0, "r²SCAN-D4": -21.9}, {"member": "MoF5 + Al(N(CH3)2)3 → Mo(N(CH3)2)F4 + Al(N(CH3)2)2F", "note": "Its own record has doubts.", "ωB97M-V": -183.1, "PW6B95-D3(BJ)": -191.0, "PBE0-D3(BJ)": -177.7, "r²SCAN-D4": -194.2}, {"member": "MoF5 + BCl3 → MoClF4 + BCl2F", "note": "Its own record has doubts.", "ωB97M-V": -19.1, "PW6B95-D3(BJ)": -15.2, "PBE0-D3(BJ)": -12.7, "r²SCAN-D4": -19.6}, {"member": "MoF5 + BH3 → MoHF4 + BH2F", "note": "Its own record has doubts.", "ωB97M-V": -59.3, "PW6B95-D3(BJ)": -60.4, "PBE0-D3(BJ)": -56.2, "r²SCAN-D4": -49.3}, {"member": "MoF5 + CH3CH(CH3)OH → Mo(CH3CH(CH3)O)F4 + HF", "note": "Its own record has doubts.", "ωB97M-V": -30.3, "PW6B95-D3(BJ)": -28.7, "PBE0-D3(BJ)": -31.9, "r²SCAN-D4": -42.3}, {"member": "MoF5 + CH3OH → Mo(CH3O)F4 + HF", "note": "Its own record has doubts.", "ωB97M-V": -23.7, "PW6B95-D3(BJ)": -20.7, "PBE0-D3(BJ)": -24.7, "r²SCAN-D4": -36.4}, {"member": "MoF5 + H2O2 → Mo(OOH)F4 + HF", "ωB97M-V": -4.3, "PW6B95-D3(BJ)": -2.7, "PBE0-D3(BJ)": -8.6, "r²SCAN-D4": -26.3}, {"member": "MoF5 + HCOOH → Mo(HCOO)F4 + HF", "note": "Its own record has doubts.", "ωB97M-V": -12.4, "PW6B95-D3(BJ)": -9.7, "PBE0-D3(BJ)": -5.9, "r²SCAN-D4": -12.2}, {"member": "MoF5 + HCl → MoClF4 + HF", "ωB97M-V": 1.7, "PW6B95-D3(BJ)": 2.9, "PBE0-D3(BJ)": -3.3, "r²SCAN-D4": -12.7}, {"member": "MoF5 + HI → MoF4I + HF", "ωB97M-V": 15.2, "PW6B95-D3(BJ)": 11.1, "PBE0-D3(BJ)": 5.7, "r²SCAN-D4": -1.3}, {"member": "MoF5 + HN(CH3)2 → Mo(N(CH3)2)F4 + HF", "note": "Its own record has doubts.", "ωB97M-V": -14.7, "PW6B95-D3(BJ)": -13.6, "PBE0-D3(BJ)": -19.1, "r²SCAN-D4": -21.9}, {"member": "MoF5 + N2H4 → Mo(NH2NH)F4 + HF", "note": "Its own record has doubts.", "ωB97M-V": -43.1, "PW6B95-D3(BJ)": -46.0, "PBE0-D3(BJ)": -50.4, "r²SCAN-D4": -59.3}, {"member": "MoF5 + Si2H6 → Mo(SiH3)F4 + SiH3F", "note": "Its own record has doubts.", "ωB97M-V": 27.4, "PW6B95-D3(BJ)": 11.5, "PBE0-D3(BJ)": 24.7, "r²SCAN-D4": 22.4}, {"member": "MoF5 + Si2H6 → MoHF4 + SiH3SiH2F", "ωB97M-V": 40.0, "PW6B95-D3(BJ)": 36.1, "PBE0-D3(BJ)": 40.5, "r²SCAN-D4": 38.3}, {"member": "MoF5 + SiCl4 → MoClF4 + SiCl3F", "ωB97M-V": 28.1, "PW6B95-D3(BJ)": 25.1, "PBE0-D3(BJ)": 32.2, "r²SCAN-D4": 25.3}, {"member": "MoF5 + SiH(CH3)3 → MoHF4 + SiF(CH3)3", "ωB97M-V": 6.0, "PW6B95-D3(BJ)": 3.3, "PBE0-D3(BJ)": 6.8, "r²SCAN-D4": 4.6}, {"member": "MoF5 + SiH2Cl2 → Mo(SiHCl2)F4 + HF", "ωB97M-V": 149.7, "PW6B95-D3(BJ)": 136.1, "PBE0-D3(BJ)": 132.5, "r²SCAN-D4": 126.9}, {"member": "MoF5 + SiH2Cl2 → MoClF4 + SiH2ClF", "ωB97M-V": 9.1, "PW6B95-D3(BJ)": 7.0, "PBE0-D3(BJ)": 13.2, "r²SCAN-D4": 6.6}, {"member": "MoF5 + SiH2Cl2 → MoHF4 + SiHCl2F", "ωB97M-V": 34.2, "PW6B95-D3(BJ)": 29.1, "PBE0-D3(BJ)": 32.4, "r²SCAN-D4": 27.2}, {"member": "MoF5 + SiH2I2 → MoF4I + SiH2FI", "ωB97M-V": 10.3, "PW6B95-D3(BJ)": 1.6, "PBE0-D3(BJ)": 10.3, "r²SCAN-D4": 5.3}, {"member": "MoF5 + SiH3N(CH3)2 → Mo(N(CH3)2)F4 + SiH3F", "note": "Its own record has doubts.", "ωB97M-V": -67.1, "PW6B95-D3(BJ)": -65.5, "PBE0-D3(BJ)": -57.2, "r²SCAN-D4": -67.3}, {"member": "MoF5 + SiH4 → Mo(SiH3)F4 + HF", "ωB97M-V": 138.9, "PW6B95-D3(BJ)": 129.5, "PBE0-D3(BJ)": 121.2, "r²SCAN-D4": 119.0}, {"member": "MoF5 + SiHCl3 → Mo(SiCl3)F4 + HF", "ωB97M-V": 153.7, "PW6B95-D3(BJ)": 141.3, "PBE0-D3(BJ)": 134.6, "r²SCAN-D4": 129.2}], "agreement": {"margin": 4.0, "all methods": {"on_each_member's_sign": {"agree": 19, "disagree": 0, "too_close_to_tell": 5}, "on_each_pair's_order": {"agree": 250, "disagree": 9, "too_close_to_tell": 17}}, "PW6B95-D3(BJ) against ωB97M-V": {"on_each_member's_sign": {"agree": 20, "disagree": 0, "too_close_to_tell": 4}, "on_each_pair's_order": {"agree": 260, "disagree": 0, "too_close_to_tell": 16}, "mean_difference": -3.35, "mean_absolute_difference_as_percent_of_the_mean_size": 9.9, "mean_absolute_difference_in_changes_between_members_as_percent_of_their_mean_size": 8.1}, "PBE0-D3(BJ) against ωB97M-V": {"on_each_member's_sign": {"agree": 23, "disagree": 0, "too_close_to_tell": 1}, "on_each_pair's_order": {"agree": 257, "disagree": 3, "too_close_to_tell": 16}, "mean_difference": -2.5, "mean_absolute_difference_as_percent_of_the_mean_size": 12.3, "mean_absolute_difference_in_changes_between_members_as_percent_of_their_mean_size": 11.2}, "r²SCAN-D4 against ωB97M-V": {"on_each_member's_sign": {"agree": 22, "disagree": 0, "too_close_to_tell": 2}, "on_each_pair's_order": {"agree": 255, "disagree": 8, "too_close_to_tell": 13}, "mean_difference": -8.94, "mean_absolute_difference_as_percent_of_the_mean_size": 20.3, "mean_absolute_difference_in_changes_between_members_as_percent_of_their_mean_size": 13.1}}}]}